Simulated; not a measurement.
{"material": "P6₂22 NbSi₂(0001) on F-43m NbFeSb(110)", "family": "metals on semiconductors and insulators", "design": {"substrate": "NbFeSb", "film": "NbSi2", "fit": 1}, "method": "One abrupt interface between two stoichiometric slabs in vacuum, at 0 K, with the film strained to the substrate. Indices are on the axes of each space group's standard setting. Each crystal was relaxed beforehand in r²SCAN+rVV10 in VASP. The learned potential PET-MAD ranked its faces and endings, and with D3 chose the arrangement, and but for magnetic metals and some other magnets set the film's thinning and inner displacements and each slab's far face, which DFT holds as they are. r²SCAN+rVV10 in our DFT code (PAW, 480 eV, dipole correction) relaxed up to 6 Å on each side of the interface, and the same atoms of each slab alone, for up to three pairs of endings. The values are those of the pair with the highest work of separation less the cost of its two cuts, which is the potential's less what the bare slabs gain in DFT. Band edges are those of the unstrained bulk crystals in HSE06, plus any spin–orbit shift from r²SCAN in VASP, lined up by the atoms' potentials in each slab's middle, and followed to the interface along any field there.", "check_against_measurements": {"summary": "The barriers were compared with published measurements on 249 pairs, whatever face was measured and with a pair's two barriers related by its measured gap, and were 0.45 eV off for electrons and 0.53 for holes (root mean square), with the largest misses on wide gaps. Their differences between two substrates under one metal beat predicting none, though for electrons only narrowly without the gaps of over 5 eV, but those between two metals on one substrate didn't: they were 0.44 eV off against 0.38, though 70% of those measured at 0.2 eV or more had the right sign. The works were compared with those of 62 pairs, mostly from liquid drops on ceramics or glass and then raised by 28% (the median by which the solid metals' calculated surface energies exceed their liquids' measured surface tensions), and were 0.76 J/m² too high on average, most of all on nitrides, SiC and diamond, and their differences were worse than predicting none (1.04 against 0.54 J/m²). The dipole is unchecked. Where two metals' barriers were calculated to differ by 0.65 eV or more, the measured difference was typically a third of that, so a ranking of metals is the calculation's, and may not hold in real contacts. The 25 electron barriers that were calculated at 0.6 eV or less, with 1.5 eV or more for holes, were 0.5 eV too low on average. About a fifth of the library was added after this comparison: most of its magnets, ordered alloys and semimetals, every crystal of over 24 atoms, and those with Pr, Nd or a noble gas. Eleven electron barriers with those metals, seven of them Cr's, were then 0.77 eV off, or 0.43 without Cr on BN, which was 2.2 eV too low. Three more were stopped unfinished.", "properties": {"electron barrier": {"bar": "missed, with an error in a change of substrate of 0.63 eV, against a bar of 0.40 and 1.31 for predicting no change", "least_change_taken_as_resolved": "0.65 eV"}, "hole barrier": {"bar": "missed, with an error in a change of substrate of 0.80 eV, against a bar of 0.40 and 1.71 for predicting no change", "least_change_taken_as_resolved": "0.8 eV"}}, "failed": {"a barrier's change between two metals on one substrate": "an error of 0.44 eV, against a bar of 0.40 and 0.38 for predicting no change", "work of separation": "an error in a change of 1.04 J/m², against a bar of 0.45 and 0.54 for predicting no change"}}, "known_limit": "Against measurements of liquid metals on crystals with a gap, this method's works of separation did worse than predicting no change. They are those of ideal, clean faces, and can be many times the measured ones, above all on diamond, SiC and nitrides. Our DFT code often warns that a k-mesh, which is shifted off Γ, lacks the crystal's symmetry. For 107 bulk crystals with that warning, the HSE06 gaps were within 0.1 eV of VASP's. Its effect on the slabs is untested.", "warnings": ["Nothing tests how far the two crystals would react in time, or whether this interface could be grown. Other faces, endings or oxygen contents can give very different values."], "caution": "Some of these results are doubtful; see the notes after them.", "substrate": {"formula": "NbFeSb", "space_group": "F-43m", "lattice_lengths_A": [5.91, 5.91, 5.91], "face": "(110)", "cells_in_the_ending": 1, "outer_planes_before_relaxing": "NbFeSb, NbFeSb at 2.1 Å", "on_the_relaxed_bare_face": "each element's outermost atom lies at a depth of 0.0 Å for Sb, 0.3 Å for Nb and 0.3 Å for Fe", "hse06_gap_eV": 1.26, "r2scan_rvv10_gap_without_spin_orbit_coupling_eV": 0.75, "spin_orbit_coupling_included": true, "bare_ionisation_energy_eV": 4.71, "bare_electron_affinity_eV": 3.45}, "film": {"formula": "NbSi2", "space_group": "P6_222", "lattice_lengths_A": [4.785, 4.785, 6.576], "face": "(0001)", "cells_in_the_ending": 1, "outer_planes_before_relaxing": "NbSi₂, NbSi₂ at 2.2 Å", "on_the_relaxed_bare_face": "each element's outermost atom lies at a depth of 0.0 Å for Si and 0.1 Å for Nb", "note": "The lattice lengths are the unstrained crystal's, and the bare levels the strained film's.", "bare_work_function_eV": 4.15}, "fit": "5 cells of NbSi₂(0001) on 4 of NbFeSb(110), with [1-100] along [1-10], in 98.8 Å² and 222 atoms; the film is strained by +0.9% and −1.2% in the plane and +0.2% along its normal", "values": {"electron_barrier_eV": 0.02, "hole_barrier_eV": 1.23, "work_of_separation_J_per_m2": 3.38, "shortest_distance_across_A": 2.31, "interface_dipole_eV": 0.68}, "standard_errors": {"electron_barrier_eV": 0.08, "hole_barrier_eV": 0.08, "interface_dipole_eV": 0.08}, "definitions": {"electron_barrier_eV": "The substrate's conduction edge less the Fermi level.", "hole_barrier_eV": "The Fermi level less the substrate's valence edge.", "work_of_separation_J_per_m2": "The energy to part the interface into two relaxed slabs, with the film still strained.", "shortest_distance_across_A": "The shortest distance between an atom of the substrate and one of the film.", "interface_dipole_eV": "How far joining raises the film's levels against the substrate's, from where a common vacuum level puts them.", "standard_errors": "Rough allowances for tied endings, a field in a slab, charge in r²SCAN's bands or a semimetal's gap on the k-mesh. They aren't statistical, and leave out the method's own error."}, "search": ["the learned potential PET-MAD, with D3's dispersion, relaxed 32 placings, and has a work of separation of 3.40 J/m² for this one", "NbFeSb ends, before relaxing and in one cell of its face, in NbFeSb, NbFeSb at 2.1 Å", "NbSi₂ ends, before relaxing and in one cell of its face, in NbSi₂, NbSi₂ at 2.2 Å", "NbSi₂ is chiral, and the search may have laid it in either hand"], "other_endings": [], "bonding": "shortest distance across 2.31 Å (Si–Fe, the film's atom first); contacts within 1.17 times their covalent radii and 0.7 Å of both atoms' shortest: Si–Fe 8.1 per nm² at 2.31–2.68 Å, Nb–Nb 4.0 per nm² at 2.56–3.27 Å, Si–Nb 6.1 per nm² at 2.59–2.98 Å, Nb–Sb 4.0 per nm² at 2.67–3.22 Å, Si–Sb 4.0 per nm² at 2.76–2.88 Å", "structure": {"cell_A": [[-8.358, 0.0, 0.0], [-4.179, -11.82, 0.0], [0.0, 0.0, 48.0]], "symbols": "Nb Fe Sb Nb Fe Sb Nb Fe Sb Nb Fe Sb Nb Fe Sb Nb Fe Sb Nb Fe Sb Nb Fe Sb Nb Fe Sb Nb Fe Sb Nb Fe Sb Nb Fe Sb Nb Fe Sb Nb Fe Sb Nb Fe Sb Nb Fe Sb Nb Fe Sb Nb Fe Sb Nb Fe Sb Nb Fe Sb Nb Fe Sb Nb Fe Sb Nb Fe Sb Nb Fe Sb Nb Fe Sb Nb Fe Sb Nb Fe Sb Nb Fe Sb Nb Fe Sb Nb Fe Sb Nb Fe Sb Nb Fe Sb Nb Fe Sb Nb Fe Sb Nb Fe Sb Nb Fe Sb Nb Fe Sb Nb Fe Sb Nb Fe Sb Nb Fe Sb Nb Fe Sb Nb Fe Sb Nb Fe Sb Nb Fe Sb Nb Si Si Nb Si Si Nb Si Si Nb Si Si Nb Si Si Nb Si Si Nb Si Si Nb Si Si Nb Si Si Nb Si Si Nb Si Si Nb Si Si Nb Si Si Nb Si Si Nb Si Si Nb Si Si Nb Si Si Nb Si Si Nb Si Si Nb Si Si Nb Si Si Nb Si Si Nb Si Si Nb Si Si Nb Si Si Nb Si Si Nb Si Si Nb Si Si Nb Si Si Nb Si Si", "substrate_atoms": 132, "positions_from_the_learned_potential_A": [[-8.36, -5.86, 7.13], [-6.27, -4.43, 7.19], [-8.36, -2.87, 6.84], [-6.27, -2.95, 9.03], [-8.36, -1.42, 9.1], [-6.27, -5.91, 9.17], [-8.36, -5.9, 11.23], [-6.27, -4.42, 11.24], [-8.36, -2.94, 11.17], [-6.27, -2.96, 13.29], [-8.36, -1.48, 13.29], [-6.27, -0.0, 13.29], [-8.36, -5.91, 15.38], [-6.27, -4.43, 15.38], [-8.36, -2.96, 15.38], [-6.27, -2.96, 17.47], [-8.36, -1.48, 17.47], [-6.27, -5.91, 17.47], [-8.36, -5.91, 19.56], [-6.27, -4.43, 19.56], [-8.36, -2.96, 19.56], [-6.27, -2.96, 21.65], [-8.36, -1.48, 21.65], [-6.27, -5.91, 21.65], [-8.36, -5.93, 23.79], [-6.26, -4.47, 23.79], [-8.36, -3.0, 23.69], [-6.21, -2.95, 25.75], [-8.35, -1.5, 25.69], [-6.27, -5.89, 25.96], [-8.35, -5.9, 28.04], [-6.2, -4.35, 28.24], [-8.35, -3.08, 27.59], [-4.18, -5.86, 7.13], [-2.09, -4.43, 7.19], [-4.18, -2.87, 6.84], [-2.09, -2.95, 9.03], [-4.18, -1.42, 9.1], [-2.09, -5.91, 9.17], [-4.18, -5.9, 11.23], [-2.09, -4.42, 11.24], [-4.18, -2.94, 11.17], [-2.09, -2.96, 13.29], [-4.18, -1.48, 13.29], [-2.09, -0.0, 13.29], [-4.18, -5.91, 15.38], [-2.09, -4.43, 15.38], [-4.18, -2.96, 15.38], [-2.09, -2.96, 17.47], [-4.18, -1.48, 17.47], [-10.45, -5.91, 17.47], [-4.18, -5.91, 19.56], [-2.09, -4.43, 19.56], [-4.18, -2.96, 19.56], [-2.09, -2.96, 21.65], [-4.18, -1.48, 21.65], [-2.09, -5.91, 21.65], [-4.18, -5.94, 23.78], [-2.09, -4.47, 23.79], [-4.18, -3.0, 23.67], [-2.14, -2.95, 25.76], [-4.18, -1.5, 25.68], [-2.11, -5.89, 25.98], [-4.21, -6.1, 27.99], [-2.13, -4.33, 28.24], [-4.17, -2.81, 27.9], [-8.36, -11.77, 7.13], [-6.27, -10.34, 7.19], [-8.36, -8.78, 6.84], [-6.27, -8.86, 9.03], [-8.36, -7.33, 9.1], [-6.27, -11.82, 9.17], [-8.36, -11.81, 11.23], [-6.27, -10.33, 11.24], [-8.36, -8.85, 11.17], [-6.27, -8.87, 13.29], [-8.36, -7.39, 13.29], [-6.27, -5.91, 13.29], [-4.18, 0.0, 15.38], [-6.27, -10.34, 15.38], [-8.36, -8.87, 15.38], [-6.27, -8.87, 17.47], [-8.36, -7.39, 17.47], [-2.09, 0.0, 17.47], [-4.18, 0.0, 19.56], [-6.27, -10.34, 19.56], [-8.36, -8.87, 19.56], [-6.27, -8.87, 21.65], [-8.36, -7.39, 21.65], [-2.09, 0.0, 21.65], [-8.36, -11.82, 23.72], [-6.27, -10.33, 23.76], [-8.36, -8.86, 23.73], [-6.32, -8.91, 25.84], [-8.36, -7.39, 25.87], [-2.01, -0.02, 25.79], [-8.36, -11.71, 27.53], [-6.26, -10.72, 28.27], [-8.35, -8.88, 27.96], [-4.18, -11.77, 7.13], [-10.45, -10.34, 7.19], [-4.18, -8.78, 6.84], [-10.45, -8.86, 9.03], [-4.18, -7.33, 9.1], [-10.45, -11.82, 9.17], [-4.18, -11.81, 11.23], [-10.45, -10.33, 11.24], [-4.18, -8.85, 11.17], [-10.45, -8.87, 13.29], [-4.18, -7.39, 13.29], [-10.45, -5.91, 13.29], [-8.36, 0.0, 15.38], [-10.45, -10.34, 15.38], [-4.18, -8.87, 15.38], [-10.45, -8.87, 17.47], [-4.18, -7.39, 17.47], [-6.27, 0.0, 17.47], [0.0, 0.0, 19.56], [-10.45, -10.34, 19.56], [-4.18, -8.87, 19.56], [-10.45, -8.87, 21.65], [-4.18, -7.39, 21.65], [-6.27, 0.0, 21.65], [-12.53, -11.82, 23.69], [-10.45, -10.33, 23.76], [-4.18, -8.87, 23.74], [-10.4, -8.91, 25.84], [-4.19, -7.44, 25.82], [-6.34, -0.02, 25.79], [-8.35, -0.27, 27.94], [-10.44, -10.71, 28.28], [-4.18, -9.1, 27.75], [-2.07, -3.94, 41.11], [-9.03, -6.35, 41.16], [-7.66, -3.9, 41.16], [-8.35, -5.12, 38.94], [-1.42, -2.71, 38.98], [-6.91, -7.54, 38.98], [-8.35, -7.49, 36.8], [-9.78, -5.17, 36.79], [-6.91, -5.08, 36.79], [-2.07, -3.93, 34.61], [-9.1, -6.31, 34.61], [-7.58, -3.93, 34.62], [-8.35, -5.11, 32.44], [-1.4, -2.7, 32.41], [-6.89, -7.54, 32.46], [-8.35, -7.48, 30.36], [-9.83, -5.28, 30.23], [-6.87, -5.3, 30.23], [-6.25, -6.31, 41.11], [-4.85, -8.72, 41.16], [-3.48, -6.26, 41.16], [-4.17, -7.49, 38.94], [-5.6, -5.07, 38.98], [-11.09, -9.9, 38.98], [-4.17, -9.85, 36.8], [-5.6, -7.53, 36.79], [-2.73, -7.44, 36.79], [-6.26, -6.3, 34.62], [-4.93, -8.68, 34.62], [-3.41, -6.29, 34.63], [-4.17, -7.48, 32.48], [-5.63, -5.07, 32.46], [-11.09, -9.92, 32.45], [-4.17, -9.82, 30.35], [-5.55, -7.44, 30.22], [-2.79, -7.43, 30.21], [-6.25, -11.03, 41.11], [-0.67, -1.62, 41.16], [-11.84, -10.99, 41.16], [-8.35, -0.4, 38.94], [-5.6, -9.8, 38.98], [-6.91, -2.81, 38.98], [-8.35, -2.76, 36.8], [-1.43, -0.44, 36.79], [-6.91, -0.35, 36.79], [-6.27, -11.04, 34.59], [-0.75, -1.57, 34.59], [-11.77, -11.04, 34.6], [-8.35, -0.39, 32.38], [-5.6, -9.81, 32.45], [-6.94, -2.81, 32.41], [-8.35, -2.71, 30.22], [-1.49, -0.44, 30.11], [-6.85, -0.45, 30.11], [-10.43, -8.67, 41.11], [-9.03, -11.08, 41.16], [-7.66, -8.62, 41.16], [-8.35, -9.85, 38.94], [-9.78, -7.44, 38.98], [-2.73, -0.45, 38.98], [-4.17, -0.39, 36.8], [-9.78, -9.9, 36.79], [-6.91, -9.81, 36.79], [-10.44, -8.68, 34.62], [-9.11, -11.04, 34.59], [-7.6, -8.67, 34.61], [-8.36, -9.85, 32.4], [-9.8, -7.42, 32.46], [-2.74, -0.44, 32.37], [-4.17, -0.44, 30.16], [-9.87, -9.69, 30.28], [-6.83, -9.73, 30.29], [-6.25, -1.58, 41.11], [-4.85, -3.99, 41.16], [-3.48, -1.53, 41.16], [-4.17, -2.76, 38.94], [-5.6, -0.34, 38.98], [-2.73, -5.17, 38.98], [-4.17, -5.12, 36.8], [-5.6, -2.81, 36.79], [-2.73, -2.71, 36.79], [-6.26, -1.57, 34.59], [-4.92, -3.93, 34.6], [-3.41, -1.58, 34.59], [-4.17, -2.78, 32.37], [-5.59, -0.34, 32.37], [-2.71, -5.18, 32.47], [-4.17, -5.11, 30.37], [-5.7, -2.76, 30.21], [-2.63, -2.77, 30.22]], "relaxed_positions_A": [[-8.36, -5.86, 7.13], [-6.27, -4.43, 7.19], [-8.36, -2.87, 6.84], [-6.27, -2.95, 9.03], [-8.36, -1.42, 9.1], [-6.27, -5.91, 9.17], [-8.36, -5.9, 11.23], [-6.27, -4.42, 11.24], [-8.36, -2.94, 11.17], [-6.27, -2.96, 13.29], [-8.36, -1.48, 13.29], [-6.27, 0.0, 13.29], [-8.36, -5.91, 15.38], [-6.27, -4.43, 15.38], [-8.36, -2.96, 15.38], [-6.27, -2.96, 17.47], [-8.36, -1.48, 17.47], [-6.27, -5.91, 17.47], [-8.36, -5.91, 19.56], [-6.27, -4.43, 19.56], [-8.36, -2.96, 19.56], [-6.27, -2.96, 21.65], [-8.36, -1.48, 21.65], [-6.27, -5.91, 21.65], [-8.36, -5.93, 23.79], [-6.26, -4.47, 23.79], [-8.36, -3.0, 23.7], [-6.2, -2.96, 25.76], [-8.36, -1.5, 25.68], [-6.26, -5.91, 25.93], [-8.34, -5.89, 28.05], [-6.19, -4.35, 28.18], [-8.34, -3.04, 27.61], [-4.18, -5.86, 7.13], [-2.09, -4.43, 7.19], [-4.18, -2.87, 6.84], [-2.09, -2.95, 9.03], [-4.18, -1.42, 9.1], [-2.09, -5.91, 9.17], [-4.18, -5.9, 11.23], [-2.09, -4.42, 11.24], [-4.18, -2.94, 11.17], [-2.09, -2.96, 13.29], [-4.18, -1.48, 13.29], [-2.09, 0.0, 13.29], [-4.18, -5.91, 15.38], [-2.09, -4.43, 15.38], [-4.18, -2.96, 15.38], [-2.09, -2.96, 17.47], [-4.18, -1.48, 17.47], [-10.45, -5.91, 17.47], [-4.18, -5.91, 19.56], [-2.09, -4.43, 19.56], [-4.18, -2.96, 19.56], [-2.09, -2.96, 21.65], [-4.18, -1.48, 21.65], [-2.09, -5.91, 21.65], [-4.18, -5.95, 23.78], [-2.1, -4.47, 23.8], [-4.18, -2.99, 23.68], [-2.15, -2.96, 25.77], [-4.18, -1.49, 25.72], [-2.11, -5.9, 25.97], [-4.21, -6.08, 28.04], [-2.13, -4.33, 28.2], [-4.16, -2.78, 27.93], [-8.36, -11.77, 7.13], [-6.27, -10.34, 7.19], [-8.36, -8.78, 6.84], [-6.27, -8.86, 9.03], [-8.36, -7.33, 9.1], [-6.27, -11.82, 9.17], [-8.36, -11.81, 11.23], [-6.27, -10.33, 11.24], [-8.36, -8.85, 11.17], [-6.27, -8.87, 13.29], [-8.36, -7.39, 13.29], [-6.27, -5.91, 13.29], [-4.18, 0.0, 15.38], [-6.27, -10.34, 15.38], [-8.36, -8.87, 15.38], [-6.27, -8.87, 17.47], [-8.36, -7.39, 17.47], [-2.09, 0.0, 17.47], [-4.18, 0.0, 19.56], [-6.27, -10.34, 19.56], [-8.36, -8.87, 19.56], [-6.27, -8.87, 21.65], [-8.36, -7.39, 21.65], [-2.09, 0.0, 21.65], [-8.36, -11.82, 23.74], [-6.28, -10.34, 23.77], [-8.36, -8.86, 23.72], [-6.33, -8.92, 25.84], [-8.36, -7.41, 25.86], [-2.02, -0.03, 25.81], [-8.37, -11.65, 27.6], [-6.26, -10.65, 28.22], [-8.35, -8.84, 27.98], [-4.18, -11.77, 7.13], [-10.45, -10.34, 7.19], [-4.18, -8.78, 6.84], [-10.45, -8.86, 9.03], [-4.18, -7.33, 9.1], [-10.45, -11.82, 9.17], [-4.18, -11.81, 11.23], [-10.45, -10.33, 11.24], [-4.18, -8.85, 11.17], [-10.45, -8.87, 13.29], [-4.18, -7.39, 13.29], [-10.45, -5.91, 13.29], [-8.36, 0.0, 15.38], [-10.45, -10.34, 15.38], [-4.18, -8.87, 15.38], [-10.45, -8.87, 17.47], [-4.18, -7.39, 17.47], [-6.27, 0.0, 17.47], [0.0, 0.0, 19.56], [-10.45, -10.34, 19.56], [-4.18, -8.87, 19.56], [-10.45, -8.87, 21.65], [-4.18, -7.39, 21.65], [-6.27, 0.0, 21.65], [-12.54, -11.83, 23.69], [-10.44, -10.34, 23.77], [-4.18, -8.88, 23.74], [-10.39, -8.92, 25.84], [-4.18, -7.45, 25.83], [-6.34, -0.03, 25.81], [-8.36, -0.24, 28.0], [-10.46, -10.63, 28.22], [-4.19, -9.05, 27.75], [-2.06, -3.89, 41.16], [-9.02, -6.3, 41.21], [-7.64, -3.85, 41.21], [-8.34, -5.07, 38.99], [-1.41, -2.66, 39.03], [-6.9, -7.49, 39.03], [-8.34, -7.44, 36.85], [-9.77, -5.12, 36.83], [-6.9, -5.03, 36.84], [-2.06, -3.88, 34.64], [-9.08, -6.25, 34.65], [-7.57, -3.89, 34.65], [-8.34, -5.05, 32.44], [-1.38, -2.64, 32.44], [-6.9, -7.5, 32.49], [-8.34, -7.42, 30.38], [-9.83, -5.25, 30.22], [-6.86, -5.25, 30.21], [-6.24, -6.26, 41.16], [-4.84, -8.67, 41.21], [-3.46, -6.21, 41.21], [-4.16, -7.44, 38.99], [-5.59, -5.02, 39.03], [-11.08, -9.85, 39.03], [-4.16, -9.8, 36.85], [-5.59, -7.49, 36.83], [-2.72, -7.39, 36.84], [-6.25, -6.25, 34.66], [-4.92, -8.62, 34.67], [-3.39, -6.25, 34.67], [-4.15, -7.44, 32.5], [-5.61, -5.01, 32.48], [-11.08, -9.88, 32.46], [-4.15, -9.77, 30.33], [-5.54, -7.41, 30.29], [-2.77, -7.4, 30.28], [-6.24, -10.98, 41.16], [-0.66, -1.57, 41.21], [-11.82, -10.94, 41.21], [-8.34, -0.35, 38.99], [-5.59, -9.75, 39.03], [-6.9, -2.76, 39.03], [-8.34, -2.71, 36.85], [-1.41, -0.39, 36.83], [-6.9, -0.3, 36.84], [-6.25, -11.0, 34.62], [-0.73, -1.52, 34.63], [-11.76, -11.0, 34.64], [-8.34, -0.33, 32.39], [-5.57, -9.75, 32.46], [-6.93, -2.77, 32.44], [-8.33, -2.64, 30.25], [-1.46, -0.4, 30.13], [-6.84, -0.41, 30.11], [-10.42, -8.62, 41.16], [-9.02, -11.03, 41.21], [-7.64, -8.58, 41.21], [-8.34, -9.8, 38.99], [-9.77, -7.39, 39.03], [-2.72, -0.4, 39.03], [-4.16, -0.35, 36.85], [-9.77, -9.85, 36.83], [-6.9, -9.76, 36.84], [-10.43, -8.62, 34.66], [-9.1, -10.99, 34.64], [-7.59, -8.63, 34.64], [-8.34, -9.81, 32.41], [-9.78, -7.36, 32.49], [-2.75, -0.39, 32.39], [-4.16, -0.48, 30.18], [-9.86, -9.63, 30.26], [-6.83, -9.68, 30.27], [-6.24, -1.53, 41.16], [-4.84, -3.94, 41.21], [-3.46, -1.48, 41.21], [-4.16, -2.71, 38.99], [-5.59, -0.3, 39.03], [-2.72, -5.12, 39.03], [-4.16, -5.07, 36.85], [-5.59, -2.76, 36.83], [-2.72, -2.67, 36.84], [-6.24, -1.52, 34.63], [-4.9, -3.88, 34.64], [-3.41, -1.53, 34.62], [-4.15, -2.73, 32.38], [-5.58, -0.26, 32.38], [-2.69, -5.16, 32.48], [-4.15, -5.08, 30.39], [-5.68, -2.71, 30.24], [-2.63, -2.73, 30.24]], "largest_force_eV_per_A": 0.027}, "notes_on_the_results": {"warnings": ["The slab of NbFeSb carries a field, by which its levels are put 0.50 eV lower at the interface than in its middle. The values are less sure for that.", "Alone, the slab of NbFeSb has states deep in its gap, as a face that isn't fully reconstructed does. Its bare levels, the dipole and the work may therefore be far from a real surface's, and so may the line-up where the crystals hardly bond."]}, "run_times": ["structure search with the learned potential PET-MAD and D3 (222 atoms): 230 s on 16 vCPUs (Intel Xeon).", "r²SCAN+rVV10 potentials and edges of a bulk crystal in our DFT code (3 atoms): 3 s on 16 vCPUs (AMD EPYC).", "HSE06 band edges of a bulk crystal in our DFT code (3 atoms): 11 s on 16 vCPUs (AMD EPYC).", "r²SCAN+rVV10 relaxation of a slab in our DFT code, 3 runs (90 to 222 atoms): 84 to 1,227 s each on 16 vCPUs (Intel Xeon).", "r²SCAN+rVV10 single point of a slab in our DFT code (222 atoms): 387 s on 60 vCPUs (Intel Xeon).", "r²SCAN+rVV10 single point of a slab in our DFT code, 2 runs (90 to 132 atoms): 115 to 616 s each on 16 vCPUs (Intel Xeon)."]}